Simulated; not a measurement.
{"material": "Fm-3m K₂Te(110) on Ia-3 In₂O₃(110)", "family": "junctions of semiconductors and insulators", "design": {"substrate": "In2O3", "film": "K2Te", "fit": 1}, "method": "One abrupt interface between two stoichiometric slabs in vacuum, at 0 K, with the film strained to the substrate. Indices are on the axes of each space group's standard setting. Each crystal was relaxed beforehand in r²SCAN+rVV10 in VASP. The learned potential PET-MAD ranked its faces and endings, and with D3 chose the arrangement, and but for magnetic metals and some other magnets set the film's thinning and inner displacements and each slab's far face, which DFT holds as they are. r²SCAN+rVV10 in our DFT code (PAW, 480 eV, dipole correction) relaxed up to 6 Å on each side of the interface, and the same atoms of each slab alone, for up to three pairs of endings. The values are those of the pair with the highest work of separation less the cost of its two cuts, which is the potential's less what the bare slabs gain in DFT. Band edges are those of the unstrained bulk crystals in HSE06, plus any spin–orbit shift from r²SCAN in VASP, lined up by the atoms' potentials in each slab's middle, and followed to the interface along any field there.", "check_against_measurements": {"summary": "The valence offsets were compared with published measurements on 103 pairs, whatever face was measured, and the conduction offsets on 40, many of them derived from measured gaps. They were 0.91 and 0.93 eV off (root mean square). Half of the valence offsets were within 0.38 eV, but 19 missed by over 1 eV, and the worst by 3.9 eV. Sorted afterwards, those with a face that is said to be made neutral by a partly filled plane, or with a warning of a field, did no better than predicting no change, and those with a gap of over 6 eV were about 1.2 eV off. The work and the dipole are unchecked. About a fifth of the library was added after this comparison: most of its magnets, ordered alloys and semimetals, every crystal of over 24 atoms, and those with Pr, Nd or a noble gas.", "properties": {"valence offset": {"bar": "missed, with a mean error in a change of 0.92 eV, against a bar of 0.35 and 1.76 for predicting no change", "least_change_taken_as_resolved": "0.95 eV"}, "conduction offset": {"bar": "missed, with a mean error in a change of 0.70 eV, against a bar of 0.35 and 1.42 for predicting no change", "least_change_taken_as_resolved": "0.95 eV"}}}, "known_limit": "Our DFT code often warns that a k-mesh, which is shifted off Γ, lacks the crystal's symmetry. For 107 bulk crystals with that warning, the HSE06 gaps were within 0.1 eV of VASP's. Its effect on the slabs is untested.", "warnings": ["Only those faces of In₂O₃ that have small cells were tried, so it may have one of lower energy.", "Nothing tests how far the two crystals would react in time, or whether this interface could be grown. Other faces, endings or oxygen contents can give very different values."], "substrate": {"formula": "In2O3", "space_group": "Ia-3", "lattice_lengths_A": [10.15, 10.15, 10.15], "face": "(110)", "cells_in_the_ending": 1, "outer_planes_before_relaxing": "InO₃, In₃O₂ at 0.4 Å, O at 0.6 Å, In₃O₃ at 2.0 Å", "on_the_relaxed_bare_face": "each element's outermost atom lies at a depth of 0.0 Å for O and 0.3 Å for In", "hse06_gap_eV": 2.6, "r2scan_rvv10_gap_without_spin_orbit_coupling_eV": 1.61, "spin_orbit_coupling_included": true, "bare_ionisation_energy_eV": 7.15, "bare_electron_affinity_eV": 4.55}, "film": {"formula": "K2Te", "space_group": "Fm-3m", "lattice_lengths_A": [8.131, 8.131, 8.131], "face": "(110)", "cells_in_the_ending": 1, "outer_planes_before_relaxing": "K₂Te, K₂Te at 2.9 Å", "on_the_relaxed_bare_face": "each element's outermost atom lies at a depth of 0.0 Å for K and 0.1 Å for Te", "note": "The lattice lengths are the unstrained crystal's, and the bare levels the strained film's.", "hse06_gap_eV": 2.78, "r2scan_rvv10_gap_without_spin_orbit_coupling_eV": 2.53, "spin_orbit_coupling_included": true, "bare_ionisation_energy_eV": 4.59, "bare_electron_affinity_eV": 1.81}, "fit": "3 cells of K₂Te(110) on 2 of In₂O₃(110), with [1-1-2] along [001], in 145.7 Å² and 303 atoms; the film is strained by +1.9% and +1.9% in the plane and −1.4% along its normal", "values": {"valence_offset_eV": 1.57, "conduction_offset_eV": 1.75, "work_of_separation_J_per_m2": 0.82, "shortest_distance_across_A": 2.58, "interface_dipole_eV": -0.99, "alignment": "staggered (type II), with the lower conduction edge in In₂O₃ and the higher valence edge in K₂Te"}, "standard_errors": {"valence_offset_eV": 0.15, "conduction_offset_eV": 0.15, "interface_dipole_eV": 0.13, "shortest_distance_across_A": 0.02}, "definitions": {"valence_offset_eV": "The film's valence edge less the substrate's.", "conduction_offset_eV": "The film's conduction edge less the substrate's.", "work_of_separation_J_per_m2": "The energy to part the interface into two relaxed slabs, with the film still strained.", "shortest_distance_across_A": "The shortest distance between an atom of the substrate and one of the film.", "interface_dipole_eV": "How far joining raises the film's levels against the substrate's, from where a common vacuum level puts them.", "standard_errors": "Rough allowances for tied endings, a field in a slab, charge in r²SCAN's bands or a semimetal's gap on the k-mesh. They aren't statistical, and leave out the method's own error."}, "search": ["the learned potential PET-MAD, with D3's dispersion, relaxed 32 placings of 2 pairs of endings, and has a work of separation of 0.85 J/m² for this one", "In₂O₃ ends, before relaxing and in one cell of its face, in InO₃, In₃O₂ at 0.4 Å, O at 0.6 Å, In₃O₃ at 2.0 Å", "K₂Te ends, before relaxing and in one cell of its face, in K₂Te, K₂Te at 2.9 Å"], "other_endings": ["in the same DFT with In₂O₃ ending in In₃O₃, InO₃ at 0.4 Å, InO₃ at 1.8 Å, In₃O₂ at 2.1 Å, which ranks 0.01 J/m² behind: valence offset +1.28 eV, conduction offset +1.46 eV, dipole −1.25 eV and work of separation 0.81 J/m², with a bare ionisation energy of 7.12 eV for In₂O₃ and K–O nearest across (its joined cell's furthest atom, of K, moved 0.97 Å)", "another pair of endings ties with the first, in this ranking or in the potential's alone, so its values could have come first"], "bonding": "shortest distance across 2.58 Å (K–O, the film's atom first); contacts within 1.17 times their covalent radii and 0.7 Å of both atoms' shortest: K–O 7.5 per nm² at 2.58–3.02 Å, Te–In 2.1 per nm² at 2.82–2.93 Å, K–In 0.7 per nm² at 3.25 Å", "structure": {"cell_A": [[5.86, 8.288, 0.0], [-11.721, 8.288, 0.0], [0.0, 0.0, 53.76]], "symbols": "In O O O In In O O O In O O In O In In O In O O In O O O In In O O O In O O In O In In O In O O In O O O In In O O O In O O In O In In O In O O In O O O In In O O O In O O In O In In O In O O In O O O In In O O O In O O In O In In O In O O In O O O In In O O O In O O In O In In O In O O In O O O In In O O O In O O In O In In O In O O In O O O In In O O O In O O In O In In O In O O In O O O In In O O O In O O In O In In O In O O In O O O In In O O O In O O In O In In O In O O In O O O In In O O O In O O In O In In O In O O In O O O In In O O O In O O In O In In O In O O K K Te K K Te K K Te K K Te K K Te K K Te K K Te K K Te K K Te K K Te K K Te K K Te K K Te K K Te K K Te K K Te K K Te K K Te K K Te K K Te K K Te", "substrate_atoms": 240, "positions_from_the_learned_potential_A": [[-6.92, 11.37, 7.45], [0.32, 7.02, 7.23], [0.9, 1.31, 7.24], [-6.3, 9.34, 7.34], [-4.18, 9.59, 7.54], [1.69, 5.52, 7.5], [5.0, 7.52, 7.53], [-4.88, 11.67, 7.48], [-8.06, 13.13, 7.41], [-1.68, 7.5, 7.67], [0.86, 4.15, 8.82], [-8.12, 10.61, 8.97], [-7.51, 8.44, 8.85], [-5.17, 14.15, 9.1], [1.47, 2.08, 9.15], [-7.3, 14.52, 9.09], [2.29, 6.6, 9.25], [-1.25, 4.02, 9.4], [-3.59, 10.19, 9.53], [-9.59, 8.3, 9.5], [1.68, 5.04, 10.74], [5.02, 7.53, 10.8], [-6.72, 9.05, 10.79], [-7.83, 13.24, 10.81], [-7.52, 11.12, 11.0], [-1.66, 6.98, 10.96], [-5.44, 11.55, 11.06], [1.97, 2.92, 11.13], [-0.42, 5.16, 11.11], [-4.61, 9.46, 11.22], [-0.69, 8.17, 12.43], [1.97, 6.18, 12.49], [4.2, 6.35, 12.51], [-0.43, 2.22, 12.69], [-1.47, 4.14, 12.75], [-7.33, 8.29, 12.75], [-5.43, 14.35, 12.81], [-10.06, 10.22, 12.99], [-7.83, 10.39, 13.01], [-5.17, 8.4, 13.07], [-1.27, 7.11, 14.3], [-5.43, 11.42, 14.38], [-7.83, 13.67, 14.38], [-0.43, 5.05, 14.44], [1.66, 5.46, 14.54], [-4.2, 9.6, 14.54], [1.97, 3.35, 14.64], [0.85, 7.53, 14.7], [-10.87, 9.04, 14.71], [-7.52, 11.53, 14.78], [3.78, 8.29, 16.01], [-2.24, 6.44, 16.08], [-4.59, 12.57, 16.1], [-8.1, 10.02, 16.27], [4.4, 6.22, 16.34], [1.47, 2.07, 16.34], [-0.69, 2.41, 16.4], [1.66, 8.15, 16.58], [2.24, 5.99, 16.6], [-6.71, 12.43, 16.66], [-4.2, 9.18, 17.89], [2.08, 3.39, 17.97], [-0.85, 4.9, 17.97], [-10.76, 9.08, 18.03], [-1.66, 6.97, 18.13], [-7.52, 11.12, 18.13], [0.43, 7.38, 18.23], [4.9, 7.04, 18.29], [-6.29, 9.3, 18.3], [1.27, 5.32, 18.37], [-6.55, 12.32, 19.6], [-3.89, 10.32, 19.67], [1.27, 2.21, 19.69], [2.5, 6.37, 19.86], [-7.33, 8.29, 19.93], [-1.47, 4.14, 19.93], [-8.36, 10.21, 19.99], [-7.13, 14.36, 20.17], [-1.97, 6.25, 20.19], [0.69, 4.26, 20.25], [-7.13, 11.26, 21.48], [0.43, 7.27, 21.56], [-10.76, 9.53, 21.56], [-6.29, 9.19, 21.62], [-4.2, 9.6, 21.72], [1.66, 5.46, 21.72], [4.9, 7.49, 21.82], [-5.01, 11.68, 21.88], [-7.94, 13.19, 21.88], [-1.66, 7.39, 21.96], [0.82, 4.17, 23.22], [-8.09, 10.58, 23.27], [-7.51, 8.43, 23.24], [-5.17, 14.17, 23.48], [-10.24, 10.35, 23.5], [-7.32, 14.49, 23.46], [2.23, 6.54, 23.59], [-1.27, 3.98, 23.72], [-3.65, 10.12, 23.83], [-9.63, 8.28, 23.89], [1.62, 5.04, 25.08], [5.0, 7.55, 25.09], [-6.61, 9.07, 25.07], [-7.86, 13.18, 25.1], [-7.46, 11.1, 25.35], [-1.57, 7.01, 25.22], [-5.35, 11.54, 25.57], [1.99, 2.93, 25.43], [-0.53, 5.17, 25.55], [-4.52, 9.49, 25.72], [-0.66, 8.03, 26.76], [1.97, 6.14, 26.87], [4.1, 6.34, 26.65], [-0.5, 2.29, 26.97], [-1.64, 4.02, 26.95], [1.46, 8.27, 26.91], [-5.66, 14.18, 27.13], [-10.04, 10.31, 27.26], [-7.83, 10.27, 27.35], [-5.26, 8.34, 27.49], [-3.99, 3.09, 7.45], [-8.47, 7.02, 7.23], [-2.03, 9.59, 7.24], [2.49, 9.34, 7.34], [-1.24, 1.3, 7.54], [-7.1, 5.52, 7.5], [-3.79, 7.52, 7.53], [-1.95, 3.38, 7.48], [-5.13, 4.84, 7.41], [-10.47, 7.5, 7.67], [-2.07, 12.43, 8.82], [0.67, 10.61, 8.97], [1.28, 8.44, 8.85], [-2.24, 5.87, 9.1], [-1.46, 10.37, 9.15], [-4.37, 6.23, 9.09], [-6.5, 6.6, 9.25], [-4.18, 12.31, 9.4], [-0.66, 1.9, 9.53], [-0.8, 8.3, 9.5], [-7.11, 5.04, 10.74], [-3.77, 7.53, 10.8], [2.07, 9.05, 10.79], [-4.9, 4.95, 10.81], [1.27, 11.12, 11.0], [-4.59, 15.26, 10.96], [-2.51, 3.26, 11.06], [-0.96, 11.21, 11.13], [-3.35, 13.45, 11.11], [4.18, 9.46, 11.22], [-9.48, 8.17, 12.43], [-6.82, 6.18, 12.49], [-4.59, 6.35, 12.51], [-3.36, 10.51, 12.69], [-4.4, 12.43, 12.75], [1.47, 8.29, 12.75], [-2.5, 6.06, 12.81], [-1.27, 10.22, 12.99], [0.96, 10.39, 13.01], [3.62, 8.4, 13.07], [-10.06, 7.11, 14.3], [-2.5, 3.13, 14.38], [-4.9, 5.39, 14.38], [-3.36, 13.34, 14.44], [-7.13, 5.46, 14.54], [-1.27, 1.31, 14.54], [-0.96, 11.64, 14.64], [-7.94, 7.53, 14.7], [-2.08, 9.04, 14.71], [1.27, 11.53, 14.78], [-5.01, 8.29, 16.01], [-5.17, 14.73, 16.08], [-1.66, 4.28, 16.1], [0.69, 10.02, 16.27], [-4.4, 6.22, 16.34], [-1.47, 10.36, 16.34], [-3.62, 10.7, 16.4], [-7.13, 8.15, 16.58], [-6.55, 5.99, 16.6], [-3.78, 4.15, 16.66], [-1.27, 0.9, 17.89], [-0.85, 11.67, 17.97], [-3.78, 13.19, 17.97], [-1.97, 9.08, 18.03], [-4.59, 15.26, 18.13], [1.27, 11.12, 18.13], [-8.36, 7.38, 18.23], [-3.89, 7.04, 18.29], [2.5, 9.3, 18.3], [-1.66, 13.61, 18.37], [-3.62, 4.03, 19.6], [-0.96, 2.04, 19.67], [-1.66, 10.5, 19.69], [-6.29, 6.37, 19.86], [1.47, 8.29, 19.93], [-4.4, 12.43, 19.93], [0.43, 10.21, 19.99], [-4.2, 6.08, 20.17], [-4.9, 14.54, 20.19], [-2.24, 12.54, 20.25], [1.66, 11.26, 21.48], [-8.36, 7.27, 21.56], [-1.97, 9.53, 21.56], [2.5, 9.19, 21.62], [-1.27, 1.31, 21.72], [-7.13, 5.46, 21.72], [-3.89, 7.49, 21.82], [-2.08, 3.39, 21.88], [-5.01, 4.9, 21.88], [-10.45, 7.39, 21.96], [-2.11, 12.45, 23.21], [0.66, 10.58, 23.24], [1.28, 8.43, 23.22], [-2.22, 5.89, 23.45], [-1.5, 10.38, 23.49], [-4.39, 6.22, 23.5], [-6.53, 6.56, 23.57], [-4.23, 12.29, 23.79], [-0.67, 1.84, 23.78], [-0.83, 8.32, 23.8], [-7.12, 5.04, 25.06], [-3.64, 7.5, 25.29], [2.14, 9.04, 25.06], [-4.89, 4.93, 25.16], [1.21, 11.1, 25.27], [-4.63, 15.29, 25.4], [-2.56, 3.19, 25.28], [-0.99, 11.17, 25.46], [-3.35, 13.55, 25.47], [4.21, 9.44, 25.59], [-9.6, 8.23, 26.94], [-6.76, 6.17, 26.81], [-4.64, 6.37, 26.81], [-3.26, 10.56, 27.14], [-4.2, 12.58, 27.15], [-7.38, 8.19, 26.86], [-3.09, 5.25, 27.79], [-1.23, 10.01, 27.28], [0.93, 10.35, 27.27], [3.55, 8.24, 27.49], [-0.15, 11.94, 46.52], [-1.71, 5.17, 46.53], [-0.93, 8.56, 46.45], [-0.96, 2.33, 43.74], [1.07, 9.27, 43.75], [-3.86, 4.42, 43.86], [0.04, 12.01, 40.97], [-1.88, 5.12, 40.97], [-0.92, 8.56, 40.97], [-0.94, 2.34, 38.14], [1.05, 9.26, 38.14], [-3.85, 4.42, 38.14], [0.04, 12.01, 35.3], [-1.88, 5.12, 35.3], [-0.92, 8.56, 35.3], [-0.94, 2.28, 32.39], [1.21, 9.41, 32.61], [-3.75, 4.54, 32.5], [-5.1, 3.8, 29.26], [-1.66, 5.76, 29.88], [-0.84, 9.04, 30.03], [-7.96, 9.18, 46.52], [-3.66, 10.7, 46.53], [-2.88, 14.08, 46.45], [-2.91, 7.85, 43.74], [-6.74, 6.5, 43.75], [-5.81, 9.94, 43.86], [-7.77, 9.24, 40.97], [-3.83, 10.64, 40.97], [-2.87, 14.08, 40.97], [-2.89, 7.86, 38.14], [-6.76, 6.5, 38.14], [-5.8, 9.94, 38.14], [-7.77, 9.24, 35.3], [-3.83, 10.64, 35.3], [-2.87, 14.08, 35.3], [-2.96, 7.99, 32.62], [-6.83, 6.29, 32.28], [-5.91, 9.82, 32.59], [-7.83, 9.53, 29.83], [-4.15, 9.82, 29.44], [-3.01, 13.44, 29.57], [1.8, 6.41, 46.52], [-5.62, 16.22, 46.53], [1.03, 3.03, 46.45], [-4.87, 13.38, 43.74], [-8.69, 12.03, 43.75], [3.96, 7.18, 43.86], [1.99, 6.48, 40.97], [-5.78, 16.17, 40.97], [1.04, 3.03, 40.97], [-4.84, 13.39, 38.14], [-8.71, 12.02, 38.14], [3.97, 7.18, 38.14], [1.99, 6.48, 35.3], [-5.78, 16.17, 35.3], [1.04, 3.03, 35.3], [-4.93, 13.26, 32.38], [-8.66, 12.11, 32.6], [4.02, 7.18, 32.51], [2.2, 6.59, 29.6], [-5.67, 16.07, 28.99], [1.09, 3.22, 29.79]], "relaxed_positions_A": [[-6.92, 11.37, 7.45], [0.32, 7.02, 7.23], [0.9, 1.31, 7.24], [-6.3, 9.34, 7.34], [-4.18, 9.59, 7.54], [1.69, 5.52, 7.5], [5.0, 7.52, 7.53], [-4.88, 11.67, 7.48], [-8.06, 13.13, 7.41], [-1.68, 7.5, 7.67], [0.86, 4.15, 8.82], [-8.12, 10.61, 8.97], [-7.51, 8.44, 8.85], [-5.17, 14.15, 9.1], [1.47, 2.08, 9.15], [-7.3, 14.52, 9.09], [2.29, 6.6, 9.25], [-1.25, 4.02, 9.4], [-3.59, 10.19, 9.53], [-9.59, 8.3, 9.5], [1.68, 5.04, 10.74], [5.02, 7.53, 10.8], [-6.72, 9.05, 10.79], [-7.83, 13.24, 10.81], [-7.52, 11.12, 11.0], [-1.66, 6.98, 10.96], [-5.44, 11.55, 11.06], [1.97, 2.92, 11.13], [-0.42, 5.16, 11.11], [-4.61, 9.46, 11.22], [-0.69, 8.17, 12.43], [1.97, 6.18, 12.49], [4.2, 6.35, 12.51], [-0.43, 2.22, 12.69], [-1.47, 4.14, 12.75], [-7.33, 8.29, 12.75], [-5.43, 14.35, 12.81], [-10.06, 10.22, 12.99], [-7.83, 10.39, 13.01], [-5.17, 8.4, 13.07], [-1.27, 7.11, 14.3], [-5.43, 11.42, 14.38], [-7.83, 13.67, 14.38], [-0.43, 5.05, 14.44], [1.66, 5.46, 14.54], [-4.2, 9.6, 14.54], [1.97, 3.35, 14.64], [0.85, 7.53, 14.7], [-10.87, 9.04, 14.71], [-7.52, 11.53, 14.78], [3.78, 8.29, 16.01], [-2.24, 6.44, 16.08], [-4.59, 12.57, 16.1], [-8.1, 10.02, 16.27], [4.4, 6.22, 16.34], [1.47, 2.07, 16.34], [-0.69, 2.41, 16.4], [1.66, 8.15, 16.58], [2.24, 5.99, 16.6], [-6.71, 12.43, 16.66], [-4.2, 9.18, 17.89], [2.08, 3.39, 17.97], [-0.85, 4.9, 17.97], [-10.76, 9.08, 18.03], [-1.66, 6.97, 18.13], [-7.52, 11.12, 18.13], [0.43, 7.38, 18.23], [4.9, 7.04, 18.29], [-6.29, 9.3, 18.3], [1.27, 5.32, 18.37], [-6.55, 12.32, 19.6], [-3.89, 10.32, 19.67], [1.27, 2.21, 19.69], [2.5, 6.37, 19.86], [-7.33, 8.29, 19.93], [-1.47, 4.14, 19.93], [-8.36, 10.21, 19.99], [-7.13, 14.36, 20.17], [-1.97, 6.25, 20.19], [0.69, 4.26, 20.25], [-7.13, 11.26, 21.48], [0.43, 7.27, 21.56], [-10.76, 9.53, 21.56], [-6.29, 9.19, 21.62], [-4.2, 9.6, 21.72], [1.66, 5.46, 21.72], [4.9, 7.49, 21.82], [-5.01, 11.68, 21.88], [-7.94, 13.19, 21.88], [-1.66, 7.39, 21.96], [0.83, 4.17, 23.22], [-8.1, 10.58, 23.26], [-7.52, 8.43, 23.25], [-5.17, 14.17, 23.47], [-10.25, 10.35, 23.52], [-7.32, 14.49, 23.47], [2.23, 6.55, 23.57], [-1.27, 3.98, 23.73], [-3.65, 10.12, 23.82], [-9.64, 8.28, 23.88], [1.63, 5.04, 25.08], [5.0, 7.55, 25.09], [-6.61, 9.06, 25.07], [-7.86, 13.18, 25.1], [-7.46, 11.11, 25.35], [-1.58, 7.01, 25.23], [-5.36, 11.54, 25.56], [1.99, 2.93, 25.43], [-0.53, 5.16, 25.54], [-4.52, 9.49, 25.73], [-0.66, 8.05, 26.74], [1.97, 6.15, 26.86], [4.1, 6.36, 26.66], [-0.48, 2.28, 26.95], [-1.61, 4.02, 26.96], [1.46, 8.27, 26.92], [-5.66, 14.18, 27.12], [-10.04, 10.31, 27.26], [-7.83, 10.28, 27.34], [-5.26, 8.34, 27.5], [-3.99, 3.09, 7.45], [-8.47, 7.02, 7.23], [-2.03, 9.59, 7.24], [2.49, 9.34, 7.34], [-1.24, 1.3, 7.54], [-7.1, 5.52, 7.5], [-3.79, 7.52, 7.53], [-1.95, 3.38, 7.48], [-5.13, 4.84, 7.41], [-10.47, 7.5, 7.67], [-2.07, 12.43, 8.82], [0.67, 10.61, 8.97], [1.28, 8.44, 8.85], [-2.24, 5.87, 9.1], [-1.46, 10.37, 9.15], [-4.37, 6.23, 9.09], [-6.5, 6.6, 9.25], [-4.18, 12.31, 9.4], [-0.66, 1.9, 9.53], [-0.8, 8.3, 9.5], [-7.11, 5.04, 10.74], [-3.77, 7.53, 10.8], [2.07, 9.05, 10.79], [-4.9, 4.95, 10.81], [1.27, 11.12, 11.0], [-4.59, 15.26, 10.96], [-2.51, 3.26, 11.06], [-0.96, 11.21, 11.13], [-3.35, 13.45, 11.11], [4.18, 9.46, 11.22], [-9.48, 8.17, 12.43], [-6.82, 6.18, 12.49], [-4.59, 6.35, 12.51], [-3.36, 10.51, 12.69], [-4.4, 12.43, 12.75], [1.47, 8.29, 12.75], [-2.5, 6.06, 12.81], [-1.27, 10.22, 12.99], [0.96, 10.39, 13.01], [3.62, 8.4, 13.07], [-10.06, 7.11, 14.3], [-2.5, 3.13, 14.38], [-4.9, 5.39, 14.38], [-3.36, 13.34, 14.44], [-7.13, 5.46, 14.54], [-1.27, 1.31, 14.54], [-0.96, 11.64, 14.64], [-7.94, 7.53, 14.7], [-2.08, 9.04, 14.71], [1.27, 11.53, 14.78], [-5.01, 8.29, 16.01], [-5.17, 14.73, 16.08], [-1.66, 4.28, 16.1], [0.69, 10.02, 16.27], [-4.4, 6.22, 16.34], [-1.47, 10.36, 16.34], [-3.62, 10.7, 16.4], [-7.13, 8.15, 16.58], [-6.55, 5.99, 16.6], [-3.78, 4.15, 16.66], [-1.27, 0.9, 17.89], [-0.85, 11.67, 17.97], [-3.78, 13.19, 17.97], [-1.97, 9.08, 18.03], [-4.59, 15.26, 18.13], [1.27, 11.12, 18.13], [-8.36, 7.38, 18.23], [-3.89, 7.04, 18.29], [2.5, 9.3, 18.3], [-1.66, 13.61, 18.37], [-3.62, 4.03, 19.6], [-0.96, 2.04, 19.67], [-1.66, 10.5, 19.69], [-6.29, 6.37, 19.86], [1.47, 8.29, 19.93], [-4.4, 12.43, 19.93], [0.43, 10.21, 19.99], [-4.2, 6.08, 20.17], [-4.9, 14.54, 20.19], [-2.24, 12.54, 20.25], [1.66, 11.26, 21.48], [-8.36, 7.27, 21.56], [-1.97, 9.53, 21.56], [2.5, 9.19, 21.62], [-1.27, 1.31, 21.72], [-7.13, 5.46, 21.72], [-3.89, 7.49, 21.82], [-2.08, 3.39, 21.88], [-5.01, 4.9, 21.88], [-10.45, 7.39, 21.96], [-2.11, 12.45, 23.2], [0.66, 10.58, 23.23], [1.28, 8.43, 23.23], [-2.22, 5.88, 23.44], [-1.5, 10.38, 23.5], [-4.39, 6.22, 23.51], [-6.53, 6.56, 23.56], [-4.23, 12.29, 23.8], [-0.68, 1.84, 23.77], [-0.84, 8.32, 23.79], [-7.12, 5.04, 25.06], [-3.66, 7.49, 25.27], [2.13, 9.04, 25.06], [-4.9, 4.93, 25.15], [1.22, 11.1, 25.28], [-4.63, 15.29, 25.41], [-2.56, 3.2, 25.28], [-0.99, 11.17, 25.45], [-3.35, 13.54, 25.47], [4.2, 9.44, 25.59], [-9.6, 8.24, 26.93], [-6.76, 6.19, 26.79], [-4.64, 6.37, 26.82], [-3.26, 10.56, 27.11], [-4.2, 12.58, 27.15], [-7.38, 8.2, 26.86], [-3.07, 5.26, 27.76], [-1.23, 10.02, 27.29], [0.93, 10.35, 27.27], [3.55, 8.26, 27.49], [-0.13, 11.94, 46.54], [-1.69, 5.17, 46.55], [-0.9, 8.55, 46.47], [-0.94, 2.32, 43.76], [1.1, 9.26, 43.77], [-3.83, 4.41, 43.88], [0.06, 12.0, 40.99], [-1.85, 5.11, 40.99], [-0.89, 8.56, 40.99], [-0.91, 2.33, 38.16], [1.08, 9.26, 38.16], [-3.82, 4.41, 38.16], [0.06, 12.0, 35.32], [-1.85, 5.11, 35.32], [-0.89, 8.56, 35.32], [-0.92, 2.28, 32.42], [1.23, 9.41, 32.64], [-3.73, 4.54, 32.49], [-5.04, 3.77, 29.27], [-1.69, 5.77, 29.88], [-0.83, 9.04, 30.02], [-7.94, 9.17, 46.54], [-3.64, 10.7, 46.55], [-2.86, 14.08, 46.47], [-2.89, 7.85, 43.76], [-6.72, 6.5, 43.77], [-5.78, 9.94, 43.88], [-7.75, 9.24, 40.99], [-3.81, 10.64, 40.99], [-2.85, 14.08, 40.99], [-2.87, 7.86, 38.16], [-6.74, 6.49, 38.16], [-5.78, 9.94, 38.16], [-7.75, 9.24, 35.32], [-3.81, 10.64, 35.32], [-2.85, 14.08, 35.32], [-2.95, 7.99, 32.66], [-6.82, 6.27, 32.32], [-5.89, 9.83, 32.56], [-7.82, 9.55, 29.83], [-4.14, 9.83, 29.44], [-3.02, 13.41, 29.57], [1.83, 6.41, 46.54], [-5.59, 16.22, 46.55], [1.05, 3.03, 46.47], [-4.84, 13.37, 43.76], [-8.67, 12.02, 43.77], [3.98, 7.17, 43.88], [2.02, 6.48, 40.99], [-5.76, 16.16, 40.99], [1.06, 3.03, 40.99], [-4.82, 13.38, 38.16], [-8.69, 12.02, 38.16], [3.99, 7.17, 38.16], [2.02, 6.48, 35.32], [-5.76, 16.16, 35.32], [1.06, 3.03, 35.32], [-4.9, 13.25, 32.43], [-8.64, 12.1, 32.62], [4.04, 7.18, 32.47], [2.19, 6.58, 29.6], [-5.66, 16.05, 29.02], [1.07, 3.24, 29.76]], "largest_force_eV_per_A": 0.022}, "run_times": ["structure search with the learned potential PET-MAD and D3 (303 atoms): 1,656 s on 16 vCPUs (AMD EPYC).", "r²SCAN+rVV10 potentials and edges of a bulk crystal in our DFT code, 2 runs (3 to 40 atoms): 7 to 42 s each on 16 vCPUs (AMD EPYC, Intel Xeon).", "HSE06 band edges of a bulk crystal in our DFT code (40 atoms): 15 s on 60 vCPUs (AMD EPYC).", "HSE06 band edges of a bulk crystal in our DFT code (3 atoms): 6 s on 16 vCPUs (AMD EPYC).", "r²SCAN+rVV10 relaxation of a slab in our DFT code, 5 runs (63 to 303 atoms): 46 to 2,185 s each on 16 vCPUs (AMD EPYC, Intel Xeon).", "r²SCAN+rVV10 single point of a slab in our DFT code, 5 runs (63 to 303 atoms): 34 to 1,051 s each on 16 vCPUs (AMD EPYC, Intel Xeon)."]}